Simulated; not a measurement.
{"material": "P4₂/mnm RuIn₃(001) on I-42m Zr₃GeO₈(001)", "family": "junctions of semiconductors and insulators", "design": {"substrate": "Zr3GeO8", "film": "RuIn3", "fit": 1}, "method": "One abrupt interface between two stoichiometric slabs in vacuum, at 0 K, with the film strained to the substrate. Indices are on the axes of each space group's standard setting. Each crystal was relaxed beforehand in r²SCAN+rVV10 in VASP. The learned potential PET-MAD ranked its faces and endings, and with D3 chose the arrangement, and but for magnetic metals and some other magnets set the film's thinning and inner displacements and each slab's far face, which DFT holds as they are. r²SCAN+rVV10 in our DFT code (PAW, 480 eV, dipole correction) relaxed up to 6 Å on each side of the interface, and the same atoms of each slab alone, for up to three pairs of endings. The values are those of the pair with the highest work of separation less the cost of its two cuts, which is the potential's less what the bare slabs gain in DFT. Band edges are those of the unstrained bulk crystals in HSE06, plus any spin–orbit shift from r²SCAN in VASP, lined up by the atoms' potentials in each slab's middle, and followed to the interface along any field there.", "check_against_measurements": {"summary": "The valence offsets were compared with published measurements on 103 pairs, whatever face was measured, and the conduction offsets on 40, many of them derived from measured gaps. They were 0.91 and 0.93 eV off (root mean square). Half of the valence offsets were within 0.38 eV, but 19 missed by over 1 eV, and the worst by 3.9 eV. Sorted afterwards, those with a face that is said to be made neutral by a partly filled plane, or with a warning of a field, did no better than predicting no change, and those with a gap of over 6 eV were about 1.2 eV off. The work and the dipole are unchecked. About a fifth of the library was added after this comparison: most of its magnets, ordered alloys and semimetals, every crystal of over 24 atoms, and those with Pr, Nd or a noble gas.", "properties": {"valence offset": {"bar": "missed, with a mean error in a change of 0.92 eV, against a bar of 0.35 and 1.76 for predicting no change", "least_change_taken_as_resolved": "0.95 eV"}, "conduction offset": {"bar": "missed, with a mean error in a change of 0.70 eV, against a bar of 0.35 and 1.42 for predicting no change", "least_change_taken_as_resolved": "0.95 eV"}}}, "known_limit": "Our DFT code often warns that a k-mesh, which is shifted off Γ, lacks the crystal's symmetry. For 107 bulk crystals with that warning, the HSE06 gaps were within 0.1 eV of VASP's. Its effect on the slabs is untested.", "warnings": ["Nothing tests how far the two crystals would react in time, or whether this interface could be grown. Other faces, endings or oxygen contents can give very different values."], "caution": "Some of these results are doubtful; see the notes after them.", "substrate": {"formula": "Zr3GeO8", "space_group": "I-42m", "lattice_lengths_A": [5.009, 5.009, 10.454], "face": "(001)", "cells_in_the_ending": 1, "outer_planes_before_relaxing": "O₂, ZrGe at 0.9 Å, O₂ at 1.9 Å, O₂ at 2.6 Å", "on_the_relaxed_bare_face": "each element's outermost atom lies at a depth of 0.0 Å for O, 0.7 Å for Ge and 0.9 Å for Zr", "hse06_gap_eV": 5.72, "r2scan_rvv10_gap_without_spin_orbit_coupling_eV": 4.58, "spin_orbit_coupling_included": true, "bare_ionisation_energy_eV": 8.66, "bare_electron_affinity_eV": 2.94}, "film": {"formula": "RuIn3", "space_group": "P4_2/mnm", "lattice_lengths_A": [7.008, 7.008, 7.279], "face": "(001)", "cells_in_the_ending": 1, "outer_planes_before_relaxing": "In₂, Ru₂In₂ at 1.9 Å (the cut goes through a plane of In₄, and leaves it partly filled, with In₂)", "on_the_relaxed_bare_face": "each element's outermost atom lies at a depth of 0.0 Å for In and 1.5 Å for Ru", "note": "The lattice lengths are the unstrained crystal's, and the bare levels the strained film's.", "hse06_gap_eV": 0.56, "r2scan_rvv10_gap_without_spin_orbit_coupling_eV": 0.38, "spin_orbit_coupling_included": true, "bare_ionisation_energy_eV": 4.3, "bare_electron_affinity_eV": 3.74}, "fit": "1 cell of RuIn₃(001) on 2 of Zr₃GeO₈(001), with [010] along [110], in 50.2 Å² and 152 atoms; the film is strained by +1.1% and +1.1% in the plane and −1.0% along its normal", "values": {"valence_offset_eV": 4.6, "conduction_offset_eV": -0.55, "work_of_separation_J_per_m2": 0.66, "shortest_distance_across_A": 2.27, "interface_dipole_eV": 0.24, "alignment": "straddling (type I), with the lower conduction edge in RuIn₃ and the higher valence edge in RuIn₃"}, "standard_errors": {}, "definitions": {"valence_offset_eV": "The film's valence edge less the substrate's.", "conduction_offset_eV": "The film's conduction edge less the substrate's.", "work_of_separation_J_per_m2": "The energy to part the interface into two relaxed slabs, with the film still strained.", "shortest_distance_across_A": "The shortest distance between an atom of the substrate and one of the film.", "interface_dipole_eV": "How far joining raises the film's levels against the substrate's, from where a common vacuum level puts them."}, "search": ["the learned potential PET-MAD, with D3's dispersion, relaxed 64 placings of 4 pairs of endings, and has a work of separation of 0.91 J/m² for this one", "Zr₃GeO₈ ends, before relaxing and in one cell of its face, in O₂, ZrGe at 0.9 Å, O₂ at 1.9 Å, O₂ at 2.6 Å", "RuIn₃ ends, before relaxing and in one cell of its face, in In₂, Ru₂In₂ at 1.9 Å (the cut goes through a plane of In₄, and leaves it partly filled, with In₂)"], "other_endings": ["in the same DFT with Zr₃GeO₈ ending in O₂, Zr₂ at 1.0 Å, O₂ at 1.9 Å, O₂ at 2.6 Å, which ranks 0.13 J/m² behind: valence offset +4.51 eV, conduction offset −0.65 eV, dipole +0.05 eV and work of separation 0.52 J/m², with a bare ionisation energy of 8.76 eV for Zr₃GeO₈ and In–O nearest across (its joined cell's furthest atom, of In, moved 0.89 Å; less sure, for next to no gap in the joined cell and states deep in a bare slab's gap)", "in the same DFT with RuIn₃ ending in another arrangement of the same planes, which ranks 0.22 J/m² behind: valence offset +4.12 eV, conduction offset −1.04 eV, dipole −0.14 eV and work of separation 0.58 J/m², with a bare ionisation energy of 4.40 eV for RuIn₃ and In–O nearest across (its joined cell's furthest atom, of In, moved 0.32 Å; less sure, for a field in a slab, next to no gap in the joined cell and states deep in a bare slab's gap)"], "bonding": "shortest distance across 2.27 Å (In–O, the film's atom first); contacts within 1.17 times their covalent radii and 0.7 Å of both atoms' shortest: In–O 4.0 per nm² at 2.27–2.32 Å", "structure": {"cell_A": [[5.009, 5.009, 0.0], [-5.009, 5.009, 0.0], [0.0, 0.0, 60.48]], "symbols": "O O Zr Zr O O O O Zr Ge O O O O Zr Zr O O O O Zr Ge O O O O Zr Zr O O O O Zr Ge O O O O Zr Zr O O O O Zr Ge O O O O Zr Zr O O O O Zr Ge O O O O Zr Zr O O O O Zr Ge O O O O Zr Zr O O O O Zr Ge O O O O Zr Zr O O O O Zr Ge O O In In Ru Ru In In In In In In Ru Ru In In In In In In Ru Ru In In In In In In Ru Ru In In In In In In Ru Ru In In In In In In Ru Ru In In In In In In Ru Ru In In In In", "substrate_atoms": 96, "positions_from_the_learned_potential_A": [[1.16, 1.18, 7.0], [3.84, 3.85, 7.0], [-0.0, 2.51, 7.96], [-2.51, 5.02, 7.96], [-1.5, 6.52, 8.85], [1.5, 3.51, 8.85], [1.07, 1.08, 9.67], [-1.07, 8.94, 9.67], [2.5, 2.51, 10.56], [-0.0, 0.0, 10.58], [1.08, 3.93, 11.5], [-1.08, 6.09, 11.5], [3.49, 3.49, 12.24], [1.52, 1.52, 12.24], [-2.5, 5.01, 13.19], [0.0, 2.5, 13.19], [0.99, 4.02, 14.14], [-0.99, 5.99, 14.14], [3.57, 3.57, 14.87], [1.44, 1.44, 14.87], [0.0, 0.0, 15.81], [2.5, 2.5, 15.81], [-1.44, 6.44, 16.74], [1.44, 3.57, 16.74], [0.99, 0.99, 17.47], [4.02, 4.02, 17.47], [0.0, 2.5, 18.42], [-2.5, 5.01, 18.42], [-1.52, 6.53, 19.37], [1.52, 3.49, 19.37], [1.07, 1.07, 20.1], [3.94, 3.94, 20.1], [2.5, 2.5, 21.03], [0.0, 0.0, 21.03], [1.06, 3.94, 22.0], [-1.06, 6.07, 22.0], [3.47, 3.49, 22.74], [-3.48, 6.54, 22.76], [-2.51, 5.0, 23.66], [0.01, 2.51, 23.62], [0.89, 4.1, 24.59], [-1.05, 6.09, 24.6], [3.45, 3.73, 25.48], [1.32, 1.5, 25.53], [4.9, 5.07, 26.22], [2.38, 2.62, 26.4], [-1.42, 6.54, 27.17], [1.24, 3.75, 27.21], [1.16, 6.19, 7.0], [-1.17, 3.85, 7.0], [-0.0, 7.52, 7.96], [2.5, 5.02, 7.96], [-1.5, 1.51, 8.85], [-3.51, 3.51, 8.85], [1.07, 6.09, 9.67], [-1.07, 3.93, 9.67], [-2.51, 2.51, 10.56], [-0.0, 5.01, 10.58], [-3.93, 3.93, 11.5], [3.93, 6.09, 11.5], [-1.52, 3.49, 12.24], [1.52, 6.53, 12.24], [2.5, 5.01, 13.19], [0.0, 7.51, 13.19], [0.99, 9.03, 14.14], [4.02, 5.99, 14.14], [-1.44, 3.57, 14.87], [1.44, 6.44, 14.87], [0.0, 5.01, 15.81], [-2.5, 2.5, 15.81], [3.57, 6.44, 16.74], [1.44, 8.58, 16.74], [0.99, 5.99, 17.47], [-0.99, 4.02, 17.47], [0.0, 7.51, 18.42], [2.5, 5.01, 18.42], [-1.52, 1.52, 19.37], [-3.49, 3.49, 19.37], [1.07, 6.08, 20.1], [-1.07, 3.94, 20.1], [-2.5, 2.5, 21.03], [0.0, 5.01, 21.03], [1.06, 8.95, 22.0], [-1.06, 1.07, 22.0], [-1.54, 3.49, 22.76], [1.53, 6.54, 22.75], [2.5, 5.0, 23.64], [0.01, 7.53, 23.62], [0.9, 9.1, 24.6], [-1.07, 1.08, 24.61], [-1.55, 3.76, 25.52], [1.33, 6.52, 25.51], [-0.05, 5.09, 26.21], [-2.62, 2.64, 26.4], [-1.42, 1.56, 27.17], [1.23, 8.71, 27.21], [-4.28, 5.5, 53.33], [-0.4, 7.61, 53.48], [-2.13, 6.18, 51.95], [1.05, 6.18, 51.79], [-2.54, 3.38, 52.15], [1.94, 3.71, 52.17], [-0.47, 4.58, 50.29], [-0.47, 7.75, 50.26], [1.07, 1.14, 50.08], [3.01, 6.1, 50.09], [4.54, 4.58, 48.36], [-0.47, 2.71, 48.36], [-2.97, 3.65, 48.42], [2.03, 3.65, 48.4], [2.99, 6.17, 46.7], [1.08, 1.14, 46.69], [-0.46, 7.7, 46.5], [-0.47, 4.61, 46.5], [-2.03, 6.17, 44.8], [1.09, 6.14, 44.8], [-2.98, 3.65, 44.8], [2.04, 3.65, 44.8], [-0.48, 4.61, 43.09], [-0.46, 7.71, 43.09], [1.07, 1.14, 42.9], [2.98, 6.17, 42.89], [4.52, 4.59, 41.19], [-0.46, 2.71, 41.19], [-2.97, 3.66, 41.19], [2.03, 3.65, 41.2], [2.99, 6.17, 39.49], [1.08, 1.14, 39.49], [-0.46, 7.7, 39.29], [-0.47, 4.61, 39.29], [-2.03, 6.17, 37.59], [1.09, 6.14, 37.59], [-2.98, 3.65, 37.59], [2.04, 3.65, 37.59], [-0.48, 4.61, 35.89], [-0.46, 7.71, 35.88], [1.07, 1.14, 35.69], [2.98, 6.17, 35.68], [4.54, 4.59, 34.03], [-0.47, 2.71, 34.03], [-2.96, 3.66, 33.98], [2.03, 3.64, 33.97], [2.98, 6.13, 32.31], [1.06, 1.11, 32.28], [-0.48, 7.74, 32.15], [-0.44, 4.58, 32.1], [-1.97, 6.19, 30.59], [1.11, 6.2, 30.46], [-2.83, 3.68, 30.25], [1.53, 3.37, 30.11], [-0.44, 7.73, 28.9], [3.29, 5.54, 29.12]], "relaxed_positions_A": [[1.16, 1.18, 7.0], [3.84, 3.85, 7.0], [-0.0, 2.51, 7.96], [-2.51, 5.02, 7.96], [-1.5, 6.52, 8.85], [1.5, 3.51, 8.85], [1.07, 1.08, 9.67], [-1.07, 8.94, 9.67], [2.5, 2.51, 10.56], [-0.0, 0.0, 10.58], [1.08, 3.93, 11.5], [-1.08, 6.09, 11.5], [3.49, 3.49, 12.24], [1.52, 1.52, 12.24], [-2.5, 5.01, 13.19], [0.0, 2.5, 13.19], [0.99, 4.02, 14.14], [-0.99, 5.99, 14.14], [3.57, 3.57, 14.87], [1.44, 1.44, 14.87], [0.0, 0.0, 15.81], [2.5, 2.5, 15.81], [-1.44, 6.44, 16.74], [1.44, 3.57, 16.74], [0.99, 0.99, 17.47], [4.02, 4.02, 17.47], [0.0, 2.5, 18.42], [-2.5, 5.01, 18.42], [-1.52, 6.53, 19.37], [1.52, 3.49, 19.37], [1.07, 1.07, 20.1], [3.94, 3.94, 20.1], [2.5, 2.5, 21.03], [0.0, 0.0, 21.03], [1.07, 3.94, 21.95], [-1.08, 6.07, 21.95], [3.49, 3.5, 22.71], [-3.48, 6.55, 22.73], [-2.47, 5.04, 23.65], [0.04, 2.56, 23.67], [0.94, 4.17, 24.54], [-1.01, 6.1, 24.56], [3.52, 3.73, 25.41], [1.33, 1.57, 25.47], [4.96, 5.09, 26.24], [2.43, 2.67, 26.36], [-1.41, 6.55, 27.1], [1.33, 3.83, 27.14], [1.16, 6.19, 7.0], [-1.17, 3.85, 7.0], [-0.0, 7.52, 7.96], [2.5, 5.02, 7.96], [-1.5, 1.51, 8.85], [-3.51, 3.51, 8.85], [1.07, 6.09, 9.67], [-1.07, 3.93, 9.67], [-2.51, 2.51, 10.56], [-0.0, 5.01, 10.58], [-3.93, 3.93, 11.5], [3.93, 6.09, 11.5], [-1.52, 3.49, 12.24], [1.52, 6.53, 12.24], [2.5, 5.01, 13.19], [0.0, 7.51, 13.19], [0.99, 9.03, 14.14], [4.02, 5.99, 14.14], [-1.44, 3.57, 14.87], [1.44, 6.44, 14.87], [0.0, 5.01, 15.81], [-2.5, 2.5, 15.81], [3.57, 6.44, 16.74], [1.44, 8.58, 16.74], [0.99, 5.99, 17.47], [-0.99, 4.02, 17.47], [0.0, 7.51, 18.42], [2.5, 5.01, 18.42], [-1.52, 1.52, 19.37], [-3.49, 3.49, 19.37], [1.07, 6.08, 20.1], [-1.07, 3.94, 20.1], [-2.5, 2.5, 21.03], [0.0, 5.01, 21.03], [1.08, 8.95, 21.95], [-1.07, 1.07, 21.96], [-1.52, 3.5, 22.73], [1.53, 6.55, 22.72], [2.55, 5.04, 23.64], [0.04, 7.57, 23.65], [0.94, 9.16, 24.55], [-1.03, 1.1, 24.58], [-1.46, 3.75, 25.45], [1.36, 6.59, 25.48], [-0.01, 5.16, 26.23], [-2.55, 2.68, 26.39], [-1.4, 1.58, 27.16], [1.35, 8.84, 27.14], [-4.41, 5.26, 53.38], [-0.53, 7.37, 53.53], [-2.25, 5.95, 52.0], [0.93, 5.94, 51.83], [-2.66, 3.14, 52.19], [1.82, 3.47, 52.22], [-0.6, 4.35, 50.34], [-0.6, 7.51, 50.3], [0.95, 0.91, 50.12], [2.89, 5.87, 50.13], [4.42, 4.35, 48.41], [-0.6, 2.48, 48.41], [-3.09, 3.42, 48.47], [1.9, 3.41, 48.45], [2.86, 5.93, 46.75], [0.95, 0.9, 46.74], [-0.59, 7.47, 46.55], [-0.6, 4.37, 46.55], [-2.16, 5.94, 44.84], [0.97, 5.9, 44.85], [-3.1, 3.42, 44.85], [1.91, 3.41, 44.84], [-0.6, 4.37, 43.14], [-0.58, 7.47, 43.14], [0.95, 0.9, 42.95], [2.86, 5.93, 42.94], [4.4, 4.35, 41.24], [-0.58, 2.47, 41.24], [-3.1, 3.42, 41.24], [1.91, 3.41, 41.24], [2.86, 5.93, 39.54], [0.95, 0.9, 39.53], [-0.59, 7.47, 39.34], [-0.6, 4.37, 39.34], [-2.16, 5.94, 37.64], [0.97, 5.9, 37.64], [-3.1, 3.42, 37.64], [1.91, 3.41, 37.64], [-0.6, 4.37, 35.93], [-0.58, 7.47, 35.93], [0.95, 0.9, 35.74], [2.86, 5.93, 35.73], [4.41, 4.35, 34.05], [-0.6, 2.46, 34.03], [-3.07, 3.45, 34.04], [1.89, 3.42, 34.05], [2.84, 5.9, 32.34], [0.93, 0.87, 32.31], [-0.61, 7.47, 32.23], [-0.56, 4.31, 32.1], [-2.05, 5.94, 30.59], [0.94, 5.96, 30.43], [-3.01, 3.46, 30.35], [1.48, 3.13, 30.28], [-0.62, 7.6, 29.02], [3.02, 5.32, 28.96]], "largest_force_eV_per_A": 0.048}, "notes_on_the_results": {"warnings": ["Alone, the slab of RuIn₃ has states deep in its gap, as a face that isn't fully reconstructed does. Its bare levels, the dipole and the work may therefore be far from a real surface's, and so may the line-up where the crystals hardly bond."]}, "run_times": ["structure search with the learned potential PET-MAD and D3 (152 atoms): 661 s on 16 vCPUs (AMD EPYC).", "r²SCAN+rVV10 potentials and edges of a bulk crystal in our DFT code, 2 runs (12 to 16 atoms): 7 to 9 s each on 16 vCPUs (AMD EPYC, Intel Xeon).", "HSE06 band edges of a bulk crystal in our DFT code (12 atoms): 13 s on 16 vCPUs (AMD EPYC).", "HSE06 band edges of a bulk crystal in our DFT code (16 atoms): 5 s on 60 vCPUs (AMD EPYC).", "r²SCAN+rVV10 relaxation of a slab in our DFT code, 7 runs (56 to 152 atoms): 47 to 509 s each on 16 vCPUs (AMD EPYC, Intel Xeon).", "r²SCAN+rVV10 single point of a slab in our DFT code, 7 runs (56 to 152 atoms): 76 to 362 s each on 16 vCPUs (AMD EPYC, Intel Xeon)."]}